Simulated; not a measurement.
{"reaction": "ZrF4 + SiH2I2 → ZrF3I + SiH2FI", "what": "Exchange of ligands in the gas: F on Zr changes places with I on the Si of SiH2I2.", "about": "One reaction of two uncharged molecules in the gas. The first is a precursor for atomic layer or chemical vapour deposition, a fragment of one or the product of its earlier exchanges, and the other a co-reactant, etchant, by-product or radical that it may meet. Such reactions run where doses overlap, and are only analogues of those on a surface. The reaction was listed by rule, so the same pair may react faster in another way, and its molecules may never have been made. Each is taken as a monomer, though some, such as BH3 and many of Al's, dimerise. Formulas show which atoms are joined, and no multiple bonds.", "method": {"program": "PySCF 2.15.1, in Gaussian basis sets with density fitting. Elements beyond Kr have scalar-relativistic core potentials, and lighter ones no relativity.", "search": "The learned potential OrbMol-v2 searched each molecule's shapes, conformers and spins. It sought the path from random guesses with the bonds half made, and by drawing the free molecules together, and followed each saddle down on both sides. Isomers of one complex are taken to interconvert freely.", "structures": "The lowest few forms of each molecule and the lowest path's saddles were relaxed in ωB97X-D3(BJ), in def2-TZVP with def2-SVP on C and H. So were that path's intermediates, and the reactants' complex and the deepest one where the potential binds them by over 34 kJ/mol, in one whole spin. That functional also gave the harmonic vibrations (by finite differences), the dipoles, the Mayer bond orders and the Hirshfeld charges, whose free atoms are spherical, spin-restricted Hartree–Fock ones.", "energies": "Single points on those structures in def2-TZVPD, with no counterpoise correction. ωB97M-V is the main method, and each molecule has the spin that is lowest in it. Open shells are unrestricted, and so is a singlet saddle, pair's complex or molecule with a partly filled d shell, where ωB97X-D3(BJ) finds that lower. Those states were tested for stability only in that functional, from which the others start. The d⁰ molecules of Cr, Ru and Os were tested too, unless a doubt says otherwise, but are taken as open shells only where all four functionals prefer that by 8 kJ/mol or more, since exact exchange favours it. Other singlet molecules are restricted and untested. r²SCAN has no exact exchange, and usually puts barriers too low. Spin–orbit coupling is left out, but for the levels of free O, OH and halogen atoms, which are from separate first-order PBE0 runs in our DFT code.", "CCSD(T)": "On restricted Hartree–Fock orbitals with a frozen core, in def2-TZVPP, plus MP2's change on going to def2-QZVPP. It isn't extrapolated to a complete basis. Transition metals' outer s and p shells, and the d shells of Ga to Br and In to I, are correlated in these valence bases with no counterpoise correction, which overbinds their saddles and complexes (by up to 26 kJ/mol, or 39%, in a few tests in MP2).", "thermal_terms": "Ideal gases at 1 bar, of rigid rotors with unscaled harmonic vibrations, each in one conformer. The entropy of modes under about 100 cm⁻¹ is damped by Grimme's formula. All the methods share these terms.", "rates": "Transition-state theory from the free reactants over each saddle, with Eckart's tunnelling. That is in series with their meeting, as hard spheres 5 Å across, and with the products' parting, by detailed balance with such a meeting (or for a single product, with its falling apart at kT/h). They're forward rates, in the limit of high pressure, with any complex in a steady state. An error of 10 kJ/mol changes one eightfold at 300 °C. The shared entropies' error can be tenfold too, and isn't in the spread."}, "known_errors": ["Against measurements on small molecules, ωB97M-V missed three of our five marks. Its reaction enthalpies are off by 7 kJ/mol on average (8%) in 27 cases with no transition metal, which passed, and by 20 (24%) in 14 with one, which missed. Its 16 rates of abstraction are off threefold on average, which passed. Its 12 other rates are off twentyfold, and their changes between like cases by 106%, which missed. The worst are its only two of transition metals: Ti(NMe2)4 with NH3 is ten million times too slow, for no known reason, and Fe(CO)4 with H2, which changes spin, 20,000 times too fast. Its 20 activation energies are off by 7 kJ/mol (42%), which missed. In that order CCSD(T), which lacks that Ti case, is off by 6%, 16%, elevenfold, eightfold and 21%. Four more cases have no calculated rate. Nearly all the rates are of silanes and germanes, and none is of Mo, W, Ru, Rh or Ir, nor of an exchange between centres, a silylation, an addition to an oxo or a transfer of O.", "In 47 random cases with a rate, most of them small, a separate search from other random starts gave one over ten times higher in 1 (2%), by 300,000 times, and over ten times lower in 2.", "DFT refines only the potential's lowest saddle for a stage, unless that fails. "], "molecules": {"ZrF4": {"spin": "singlet", "reacting_bonds": ["Zr–F 1.90 Å, order 0.92"], "charges_e": ["Zr +1.06"], "dipole_D": 0.01, "symmetry_number": 12}, "SiH2I2": {"spin": "singlet", "reacting_bonds": ["Si–I 2.41 Å, order 1.18"], "charges_e": ["Si +0.24"], "dipole_D": 0.84, "symmetry_number": 2}, "ZrF3I": {"spin": "singlet", "reacting_bonds": ["Zr–I 2.68 Å, order 1.08"], "charges_e": ["Zr +0.88"], "dipole_D": 0.18, "symmetry_number": 3}, "SiH2FI": {"spin": "singlet", "reacting_bonds": ["Si–F 1.60 Å, order 1.11"], "charges_e": ["Si +0.39"], "dipole_D": 1.24, "symmetry_number": 1}}, "reaction_enthalpy_at_298_K_kJ_mol": {"ωB97M-V": -14.8, "PW6B95-D3(BJ)": -15.5, "PBE0-D3(BJ)": -10.3, "r²SCAN-D4": -16.8, "CCSD(T)": -19.3, "range": "9.0 kJ/mol, 59% of their mean size", "signs": "agree"}, "of_which_zero_point_kJ_mol": 1.9, "reaction_entropy_at_298_K_J_mol_K": 16.4, "ωB97M-V_reaction_free_energy_at_1_bar_kJ_mol": {"100 °C": -20.9, "200 °C": -22.4, "300 °C": -23.9, "400 °C": -25.3}, "paths": [{"whole_spin": "singlet", "tries": 192, "path": "The lowest found. A lower one may exist.", "stages": [{"saddle_between": "the reactants' complex and the products' complex, by descents in DFT", "imaginary_mode_cm-1": "138i", "enthalpy_over_the_free_reactants_at_298_K_kJ_mol": {"ωB97M-V": 35.3, "PW6B95-D3(BJ)": 30.6, "PBE0-D3(BJ)": 37.2, "r²SCAN-D4": 34.1, "CCSD(T)": 34.3, "range": "6.6 kJ/mol, 19% of their mean size", "signs": "agree"}, "of_which_zero_point_kJ_mol": 3.6, "entropy_at_298_K_J_mol_K": -160.6, "parting": ["Zr–F 2.19 Å, order 0.32", "Si–I 2.75 Å, order 0.60"], "forming": ["Zr–I 2.82 Å, order 0.66", "Si–F 1.79 Å, order 0.60"], "charge_on_the_first_reactants_atoms_e": -0.08, "structure_Å": "Zr 0.00 0.00 0.00; F 1.33 0.57 1.22; F -1.94 -0.16 -0.99; F -0.06 -1.86 0.34; F 0.77 0.45 -1.67; I -5.36 1.81 0.34; Si -3.43 0.83 -0.86; H -3.05 1.84 -1.85; H -4.16 -0.36 -1.34; I -1.86 1.74 1.21"}], "lowest_complexes_found": [{"what": "the products' complex", "enthalpy_over_the_free_reactants_at_298_K_kJ_mol": {"ωB97M-V": -49.9, "PW6B95-D3(BJ)": -49.4, "PBE0-D3(BJ)": -40.3, "r²SCAN-D4": -48.4, "range": "9.6 kJ/mol, 20% of their mean size", "signs": "agree"}, "entropy_at_298_K_J_mol_K": -142.8, "parting": ["Zr–F 2.41 Å, order 0.16", "Si–I 3.65 Å, order 0.05"], "forming": ["Zr–I 2.72 Å, order 0.97", "Si–F 1.64 Å, order 0.88"], "charge_on_the_first_reactants_atoms_e": -0.11}]}], "rates": {"°C": [100, 200, 300, 400], "log10_rate_constant_cm3_per_molecule_and_s": {"ωB97M-V": [-19.9, -18.7, -18.0, -17.4], "PW6B95-D3(BJ)": [-19.2, -18.2, -17.5, -17.1], "PBE0-D3(BJ)": [-20.1, -18.9, -18.1, -17.6], "r²SCAN-D4": [-19.7, -18.6, -17.9, -17.3], "CCSD(T)": [-19.7, -18.6, -17.9, -17.3], "range": [0.9, 0.7, 0.6, 0.5]}, "ωB97M-V_log10_chance_per_collision": [-10.2, -9.1, -8.4, -7.9], "ωB97M-V_limited_at_300_°C_by": "a saddle", "ωB97M-V_tunnelling_factor_at_the_highest_saddle": [1.0, 1.0, 1.0, 1.0]}, "run_times": ["search over shapes, conformers and spins, with the learned potential OrbMol-v2, 4 runs (5 atoms): 8 to 20 s each on 4 vCPUs (AMD EPYC, Intel Xeon).", "ωB97X-D3(BJ) relaxations and vibrations, and single points in four functionals, in PySCF, 2 runs (5 atoms): 78 to 115 s each on 8 vCPUs (AMD EPYC).", "ωB97X-D3(BJ) relaxations and vibrations, and single points in four functionals, in PySCF, 2 runs (5 atoms): 83 to 118 s each on 4 vCPUs (AMD EPYC, Intel Xeon).", "search for a reaction's path, with the learned potential OrbMol-v2, 2 runs (10 atoms): 168 to 402 s each on 16 vCPUs (AMD EPYC).", "ωB97X-D3(BJ) saddle search and vibrations, and single points in four functionals, in PySCF (10 atoms): 2,062 s on 16 vCPUs (AMD EPYC).", "ωB97X-D3(BJ) relaxation of a complex, its vibrations, and single points in four functionals, in PySCF (10 atoms): 1,095 s on 16 vCPUs (AMD EPYC).", "CCSD(T) in a triple-zeta basis, and MP2 in that and a quadruple-zeta one, in PySCF (10 atoms): 2,628 s on 32 vCPUs (AMD EPYC).", "CCSD(T) in a triple-zeta basis, and MP2 in that and a quadruple-zeta one, in PySCF, 3 runs (5 atoms): 122 to 458 s each on 8 vCPUs (AMD EPYC).", "CCSD(T) in a triple-zeta basis, and MP2 in that and a quadruple-zeta one, in PySCF (5 atoms): 98 s on 4 vCPUs (AMD EPYC)."]}